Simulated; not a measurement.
{"series": "Core-level shifts of In in wurtzite ZnO", "what_changes": "its site, its partner and the charge", "about": "These values are gathered from the members' own records, and the series may have further members that aren't given here. A pair of members is compared in the methods that have both. The methods disagree on it if two put it in opposite orders, each by more than any stated margin, and it's otherwise too close to tell if one is within that margin. Signs are counted likewise. A percentage is null where the mean size is within the margin. Agreement between methods doesn't show that they're right.", "quantities": [{"quantity": "its In 3d shift, against the line of In_Zn(+1) in the same crystal, in eV", "methods_and_checks": ["Each is a ΔSCF shift in VASP, with a whole core hole, on r²SCAN's structure in a cell of 140 sites, and is positive for a higher binding energy. A small v is a vacancy. This method missed its lab check: r²SCAN's shifts of hosts' atoms were a mean 56% off those measured for the same bonds at surfaces, at interfaces and in films, mostly too large at charged defects and too small at neutral ones, and its shifts of guests were 89% off. That of Si–H in silicon had the wrong sign, and no metal's line was checked."], "members": [{"member": "Ag_Zn–In_Zn(0)", "note": "The In has 4 O at 2.03 to 2.07 Å.", "r²SCAN": -0.52, "HSE06": -0.53, "PBEsol": -0.5}, {"member": "Cu_Zn–In_Zn(0)", "note": "The In has 4 O at 2.03 to 2.12 Å.", "r²SCAN": -0.66, "HSE06": -0.66, "PBEsol": -0.61}, {"member": "In_Zn–Li_Zn(0)", "note": "The In has 4 O at 2.02 to 2.10 Å.", "r²SCAN": -0.51, "HSE06": -0.54, "PBEsol": -0.49}, {"member": "In_Zn–Mg_Zn(+1)", "note": "The In has 4 O at 2.06 to 2.07 Å.", "r²SCAN": 0.01, "HSE06": 0.0, "PBEsol": 0.01}, {"member": "In_Zn–N_O(0)", "note": "The In has 1 N at 2.04 Å and 3 O at 2.09 Å.", "r²SCAN": -1.02, "HSE06": -1.09, "PBEsol": -0.93}, {"member": "In_Zn–Na_Zn(0)", "note": "The In has 4 O at 2.02 to 2.09 Å.", "r²SCAN": -0.5, "HSE06": -0.52, "PBEsol": -0.48}, {"member": "In_Zn–Sn_Zn(+1)", "note": "The In has 4 O at 2.07 to 2.12 Å. With the hole the far atoms feel only part of the charge that they do of a hole in the perfect crystal (65% in r²SCAN and 63% in PBEsol). So some charge may have fallen towards that hole, or another final state may lie close by, and this shift is less sure.", "r²SCAN": -0.41, "HSE06": -0.55, "PBEsol": -0.28}, {"member": "In_Zn–v_O(+1)", "note": "The In has 3 O at 2.13 to 2.15 Å.", "r²SCAN": -0.34, "HSE06": -0.4, "PBEsol": -0.29}, {"member": "In_Zn–v_Zn(-1)", "note": "The In has 4 O at 1.99 to 2.20 Å.", "r²SCAN": -1.05, "HSE06": -1.1, "PBEsol": -1.0}], "agreement": {"margin": 0.1, "all methods": {"on_each_member's_sign": {"agree": 8, "disagree": 0, "too_close_to_tell": 1}, "on_each_pair's_order": {"agree": 28, "disagree": 0, "too_close_to_tell": 8}}, "HSE06 against r²SCAN": {"on_each_member's_sign": {"agree": 8, "disagree": 0, "too_close_to_tell": 1}, "on_each_pair's_order": {"agree": 28, "disagree": 0, "too_close_to_tell": 8}, "mean_difference": -0.0433, "mean_absolute_difference_as_percent_of_the_mean_size": 7.8, "mean_absolute_difference_in_changes_between_members_as_percent_of_their_mean_size": 12.8}, "PBEsol against r²SCAN": {"on_each_member's_sign": {"agree": 8, "disagree": 0, "too_close_to_tell": 1}, "on_each_pair's_order": {"agree": 29, "disagree": 0, "too_close_to_tell": 7}, "mean_difference": 0.0478, "mean_absolute_difference_as_percent_of_the_mean_size": 8.6, "mean_absolute_difference_in_changes_between_members_as_percent_of_their_mean_size": 12.1}}}]}